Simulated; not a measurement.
{"subject": "a clean grain boundary", "material": "NiAl (CsCl type)", "boundary": "Σ3 (110)/(114)[1-10] asymmetric tilt boundary", "method": "Plane-wave PAW DFT in our DFT code, at 0 K, without vibrations or spin–orbit coupling. The cell is a periodic bicrystal of 82 atoms, with two equivalent boundaries about 14 Å apart. r²SCAN relaxed its atoms (to 0.01 eV/Å, from a shaken start in place of the program's test for saddles) and its third vector, with the other two held at r²SCAN's bulk lattice. The boundary's energy is the bicrystal's excess over the perfect crystal, on the same k-points in the plane. The work of separation is the energy to part one boundary into two faces in the same repeat, so it has no plastic work and no larger reconstruction. The faces are as the cut leaves them, and may keep part of the boundary. r²SCAN relaxed the faces on a coarser mesh, and their energy is on the bicrystal's. The values in PBEsol and RPBE are single points on r²SCAN's structures, scaled evenly to each method's own bulk volume. The bicrystal's mesh has 96 k-points, a Gaussian smearing of 0.15 eV is extrapolated to none, and the smooth cutoff's middle is 480 eV in r²SCAN, 450 eV in PBEsol and 450 eV in RPBE. The search for lower electronic states was on for these energies.", "search": "Potentials only proposed the structures. 2,554 trials, many with annealing, varied the grains' slide and the boundary's number of atoms, in repeats of up to 2 coincidence cells, at the crystal's own composition. Most ran on the learned potential NEP89, and the learned potential PET-MAD ranked the best. The first two searches, which were independent, did not end on the same energy. r²SCAN relaxed 3 candidates, and this is the lowest that ended soundly, or the simplest within 0.003 J/m² plus 0.7% of it. The cut is the weakest that the potential found among 60 flat and wavy ones, with the two weakest compared in r²SCAN.", "lab_check": "Our energies of conducting compounds' boundaries have no lab check, as we found no usable measurement.", "our_tests": "These are of samples from all our crystals. Of 62 boundaries searched again, about three times as long and from other seeds, 4 fell by 3 to 5% in energy and no other by over 1%. In 30, grains 1.7 times as thick changed the energy by 1.3% on average (at most 6.5%), and the excess volume by 0.03 Å (10% of its mean). Relaxing 13 again, with no symmetry and the program's own tolerances and test for saddles, left 12 within 0.5%, while one grain of the other transformed. On six, VASP's r²SCAN was within 3% of our DFT code's in the work of separation, and in the energy within 4%, or 0.003 J/m² for a twin of 0.02.", "doubts": ["Its work of separation is an upper bound, as a larger repeat or a further search may find a weaker cut."], "geometry": {"disorientation_deg": 60.0, "lower_grain's_directions": {"x": "[1-10]", "y": "[00-1]"}, "r²SCAN_lattice_constants_A": [2.864, 2.864, 2.864], "in_series": ["the misorientation of the (111) twin, on other planes through [1-10], at 35.3° (the plane's inclination to (111))"]}, "boundary_energy_J_m2": {"r²SCAN": 0.827, "PBEsol": 0.751, "RPBE": 0.682}, "work_of_separation_J_m2": {"r²SCAN": 3.52, "PBEsol": 3.64, "RPBE": 2.84}, "agreement": "The methods agree on the sign of the boundary's energy, and span 18% of r²SCAN's value. The methods agree on the sign of the work of separation, and span 23% of r²SCAN's value.", "r²SCAN_form": {"about": "A bond joins unlike atoms within 3.1 Å, so any between like atoms go uncounted. An atom is disturbed if its nearest shells, of twelve or more atoms, lie, as a root mean square, over a tenth of the shortest bond from their places in either grain. A hole's radius is the distance from its middle to the nearest nucleus. Counts are for one boundary.", "excess_volume_A3_per_A2": 0.3, "repeat_in_coincidence_cells": 1, "repeat's_area_A2": 34.8, "the_boundary's_plane_is": "no mirror or glide plane", "disturbed_atoms_per_nm2": 43.1, "net_bonds_missing_per_nm2": 14.4, "bonds_cut_in_separation_per_nm2": 28.7, "shortest_distances_A": {"bicrystal": {"Al–Al": 2.6, "Al–Ni": 2.34, "Ni–Ni": 2.39}, "bulk": {"Al–Al": 2.86, "Al–Ni": 2.48, "Ni–Ni": 2.86}}, "roomiest_hole's_radius_A": {"bicrystal": 1.99, "bulk": 1.6}}, "r²SCAN_sites": {"about": "The 12 most disturbed of the boundary's unlike sites, and then the bulk's.", "columns": ["element", "height_over_the_boundary_A", "in_each_repeat", "bonds", "shortest_bond_A", "mean_bond_A", "voronoi_volume_A3"], "rows": [["Al", 0.02, 1, 8, 2.6, 2.62, 14.2], ["Ni", 0.1, 1, 8, 2.44, 2.52, 12.0], ["Ni", -0.28, 1, 7, 2.36, 2.48, 11.9], ["Ni", -0.29, 1, 7, 2.34, 2.57, 11.7], ["Ni", 1.67, 1, 7, 2.35, 2.47, 11.7], ["Al", -1.93, 1, 9, 2.49, 2.56, 12.7], ["Ni", -2.29, 1, 7, 2.37, 2.47, 11.6], ["Al", -0.24, 1, 7, 2.39, 2.52, 12.9], ["Al", 2.03, 1, 7, 2.48, 2.55, 13.6], ["Al", 1.67, 1, 7, 2.34, 2.46, 11.9], ["Ni", -2.21, 1, 7, 2.42, 2.47, 11.7], ["Al", 0.84, 1, 7, 2.38, 2.45, 12.6], ["Ni", "bulk", null, 8, 2.48, 2.48, 11.7], ["Al", "bulk", null, 8, 2.48, 2.48, 11.7]]}, "r²SCAN_other_forms": [{"repeat_in_coincidence_cells": 2, "boundary_energy_J_m2": 1.023, "excess_volume_A3_per_A2": 0.33}, {"repeat_in_coincidence_cells": 1, "boundary_energy_J_m2": 1.069, "excess_volume_A3_per_A2": 0.36}], "r²SCAN_structure": {"about": "The relaxed bicrystal, in Cartesian Å. One boundary lies at z = 14.14, and the other at about 0.", "cell": [[4.05, 0.0, 0.0], [0.0, 8.591, 0.0], [2.025, 4.281, 28.274]], "atoms": ["Ni 3.04 7.11 0.02", "Ni 1.01 2.75 0.04", "Al 3.04 2.84 1.68", "Al 3.04 8.64 1.84", "Ni 1.01 7.24 1.89", "Al 3.04 5.69 1.91", "Ni 1.01 4.27 1.95", "Ni 1.01 1.38 2.04", "Ni 3.04 4.26 3.88", "Ni 3.04 1.45 3.88", "Ni 3.04 7.17 3.89", "Al 1.01 5.73 3.90", "Al 1.01 2.87 3.92", "Al 1.01 8.58 3.96", "Al 3.04 5.72 5.91", "Ni 1.01 1.44 5.93", "Ni 1.01 4.30 5.93", "Al 3.04 2.87 5.93", "Al 3.04 8.59 5.93", "Ni 1.01 7.15 5.94", "Ni 3.04 1.44 7.95", "Al 1.01 5.72 7.95", "Al 1.01 8.59 7.95", "Ni 3.04 4.29 7.95", "Ni 3.04 7.15 7.96", "Al 1.01 2.87 7.97", "Al 3.04 8.61 9.93", "Al 3.04 5.72 9.96", "Al 3.04 2.86 9.98", "Ni 1.01 10.01 10.00", "Ni 1.01 7.14 10.00", "Ni 1.01 4.33 10.01", "Ni 3.04 7.21 11.85", "Ni 3.04 4.32 11.93", "Al 1.01 2.90 11.98", "Ni 3.04 9.94 12.00", "Al 1.01 8.54 12.04", "Al 1.01 5.75 12.21", "Ni 3.04 5.84 13.85", "Ni 1.01 10.07 13.86", "Al 3.04 2.79 13.90", "Al 3.04 8.43 14.16", "Ni 5.06 4.13 14.24", "Al 5.06 6.46 14.98", "Al 3.04 4.56 15.80", "Ni 5.06 8.69 15.81", "Al 5.06 2.56 16.17", "Ni 3.04 6.96 16.31", "Al 3.04 9.33 16.96", "Ni 5.06 4.96 17.06", "Ni 3.04 3.07 17.72", "Al 5.06 7.34 17.74", "Ni 5.06 9.79 18.30", "Al 3.04 5.48 18.40", "Ni 3.04 7.87 19.03", "Al 5.06 3.55 19.05", "Al 3.04 10.24 19.72", "Ni 5.06 5.94 19.75", "Al 5.06 8.36 20.38", "Ni 3.04 4.03 20.39", "Al 3.04 6.44 21.08", "Ni 5.06 10.73 21.08", "Ni 3.04 8.84 21.76", "Al 5.06 4.52 21.78", "Ni 5.06 6.93 22.41", "Al 3.04 11.22 22.44", "Al 5.06 9.32 23.11", "Ni 3.04 5.00 23.13", "Al 3.04 7.39 23.76", "Ni 5.06 11.68 23.86", "Al 5.06 5.53 24.42", "Ni 3.04 9.80 24.44", "Ni 5.06 7.91 25.10", "Al 3.04 12.14 25.20", "Ni 3.04 5.91 25.85", "Al 5.06 10.31 25.99", "Ni 5.06 4.18 26.35", "Al 3.04 8.31 26.36", "Al 5.06 6.41 27.18", "Ni 5.06 8.74 27.92", "Al 3.04 4.45 28.00", "Al 3.04 10.08 28.26"]}, "run_times": ["search for the boundary's low forms, on the learned potential NEP89 (in LAMMPS) and the learned potential PET-MAD, 4 runs: 350 to 1,168 s each on 16 vCPUs (AMD EPYC).", "r²SCAN relaxation of the bulk, in our DFT code (2 atoms): 13 s on 16 vCPUs (AMD EPYC).", "r²SCAN relaxation of one form of the boundary, with single points of it and of the perfect crystal, in our DFT code, 2 runs (76 to 82 atoms): 213 to 374 s each on 16 vCPUs (AMD EPYC).", "r²SCAN relaxation of one form of the boundary, with single points of it and of the perfect crystal, in our DFT code (152 atoms): 319 s on 32 vCPUs (AMD EPYC).", "r²SCAN single points of the bicrystal and the perfect crystal, in our DFT code, 2 runs (76 to 82 atoms): 1,233 to 3,005 s each on 16 vCPUs (AMD EPYC).", "search for the weakest cut, on the learned potential PET-MAD (82 atoms): 127 s on 16 vCPUs (AMD EPYC).", "r²SCAN relaxation and single point of the cleaved cell, in our DFT code, 2 runs (82 atoms): 935 to 1,065 s each on 16 vCPUs (AMD EPYC).", "PBEsol relaxation of the bulk, in our DFT code (2 atoms): 12 s on 16 vCPUs (AMD EPYC).", "PBEsol single points of the bicrystal and the perfect crystal, in our DFT code (82 atoms): 1,098 s on 16 vCPUs (Intel Xeon).", "PBEsol single point of the cleaved cell, in our DFT code (82 atoms): 307 s on 16 vCPUs (Intel Xeon).", "RPBE relaxation of the bulk, in our DFT code (2 atoms): 17 s on 16 vCPUs (AMD EPYC).", "RPBE single points of the bicrystal and the perfect crystal, in our DFT code (82 atoms): 1,091 s on 16 vCPUs (AMD EPYC).", "RPBE single point of the cleaved cell, in our DFT code (82 atoms): 305 s on 16 vCPUs (AMD EPYC).", "r²SCAN single points of the bicrystal and the perfect crystal, in our DFT code (152 atoms): 974 s on 32 vCPUs (AMD EPYC)."]}